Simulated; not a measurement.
{"formula": "RaAc2F8", "space_group": "C2/m", "property": "Bader charges", "method": {"name": "r²SCAN, with Bader's analysis of the density", "program": "our DFT code", "known_error": "In our tests on over 100 crystals, our DFT code's and VASP's mean charges of an element differed by 0.01 e in the median, and by about 0.3 e at most, in perchlorates, where our DFT code's match a calculation with all the electrons."}, "notes": ["A Bader charge is not an oxidation state: in a salt it's usually smaller, and in an alloy it also counts how the atoms share the space.", "Our own script averages the atoms' charges, and gives any maximum of the density on a bond between two like atoms of a non-metal or metalloid to those atoms.", "The values leave out spin–orbit coupling.", "The remaining notes are on the crystal's structure and ground state.", "Nearly all the compounds of Ra from which the hull is built are copies of like elements' compounds, so a missing competing phase is likelier than usual.", "The gap of a halide in r²SCAN is typically 25 to 35% too narrow, by our tests."], "structure": {"cell": {"a": 7.603, "b": 11.447, "c": 4.569, "beta": 101.77}, "sites": [["Ra", "2a", 0, 0, 0], ["Ac", "4h", 0, 0.3233, 0.5], ["F", "4g", 0, 0.243, 0], ["F", "4i", 0.3754, 0, 0.2032], ["F", "8j", 0.1852, 0.1363, 0.5641]], "relaxed_in": "r²SCAN", "starting_structure": "a guess, made by putting other elements into another crystal's structure, with its cell estimated from like compounds, by learned potentials and a fit to DFT's volumes"}, "values": {"mean_charges_e": {"Ra": 1.79, "Ac": 2.48, "F": -0.84}, "mean_basin_volumes_Å3": {"Ra": 27.8, "Ac": 20.9, "F": 15.6}}, "ground_state": {"method": "r²SCAN", "program": "our DFT code", "energy_above_hull_meV_per_atom": 52, "magnetic_order": "none"}, "run_times": {"this_property": ["Our DFT code, r²SCAN single point with Bader charges (11 atoms, 200 k-points): 46 s on 4 vCPUs (Intel Xeon)."]}}